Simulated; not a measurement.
{"material": "Fd-3m C(100) on Fd-3m Gd₂Ti₂O₇(100)", "family": "junctions of semiconductors and insulators", "design": {"substrate": "Gd2Ti2O7", "film": "C", "fit": 1}, "method": "One abrupt interface between two stoichiometric slabs in vacuum, at 0 K, with the film strained to the substrate. Indices are on the axes of each space group's standard setting. Each crystal was relaxed beforehand in r²SCAN+rVV10 in VASP. The learned potential PET-MAD ranked its faces and endings, and with D3 chose the arrangement, and but for magnetic metals and some other magnets set the film's thinning and inner displacements and each slab's far face, which DFT holds as they are. r²SCAN+rVV10 in our DFT code (PAW, 480 eV, dipole correction) relaxed up to 6 Å on each side of the interface, and the same atoms of each slab alone, for up to three pairs of endings. The values are those of the pair with the highest work of separation less the cost of its two cuts, which is the potential's less what the bare slabs gain in DFT. Band edges are those of the unstrained bulk crystals in HSE06, plus any spin–orbit shift from r²SCAN in VASP, lined up by the atoms' potentials in each slab's middle, and followed to the interface along any field there.", "check_against_measurements": {"summary": "The valence offsets were compared with published measurements on 103 pairs, whatever face was measured, and the conduction offsets on 40, many of them derived from measured gaps. They were 0.91 and 0.93 eV off (root mean square). Half of the valence offsets were within 0.38 eV, but 19 missed by over 1 eV, and the worst by 3.9 eV. Sorted afterwards, those with a face that is said to be made neutral by a partly filled plane, or with a warning of a field, did no better than predicting no change, and those with a gap of over 6 eV were about 1.2 eV off. The work and the dipole are unchecked. About a fifth of the library was added after this comparison: most of its magnets, ordered alloys and semimetals, every crystal of over 24 atoms, and those with Pr, Nd or a noble gas.", "properties": {"valence offset": {"bar": "missed, with a mean error in a change of 0.92 eV, against a bar of 0.35 and 1.76 for predicting no change", "least_change_taken_as_resolved": "0.95 eV"}, "conduction offset": {"bar": "missed, with a mean error in a change of 0.70 eV, against a bar of 0.35 and 1.42 for predicting no change", "least_change_taken_as_resolved": "0.95 eV"}}}, "known_limit": "Where our DFT code holds a lanthanide's 4f shell in the core, it uses pslibrary's PAW files with an added f projector. That projector was set by agreement with VASP, so a repeat in VASP isn't wholly independent. Our DFT code often warns that a k-mesh, which is shifted off Γ, lacks the crystal's symmetry. For 107 bulk crystals with that warning, the HSE06 gaps were within 0.1 eV of VASP's. Its effect on the slabs is untested.", "warnings": ["The 4f electrons of Gd are held in the core, as for a trivalent atom, by pslibrary's PAW files with an added f projector that was set by agreement with VASP.", "Nothing tests how far the two crystals would react in time, or whether this interface could be grown. Other faces, endings or oxygen contents can give very different values."], "caution": "Some of these results are doubtful; see the notes after them.", "substrate": {"formula": "Gd2Ti2O7", "space_group": "Fd-3m", "lattice_lengths_A": [10.132, 10.132, 10.132], "face": "(100)", "cells_in_the_ending": 1, "outer_planes_before_relaxing": "O, GdTi at 1.3 Å, O at 2.1 Å, O₄ at 2.5 Å (the cut goes through a plane of O₅, and leaves it partly filled, with O)", "on_the_relaxed_bare_face": "each element's outermost atom lies at a depth of 0.0 Å for O, 1.2 Å for Gd and 1.3 Å for Ti", "hse06_gap_eV": 4.49, "r2scan_rvv10_gap_without_spin_orbit_coupling_eV": 3.29, "spin_orbit_coupling_included": true, "bare_ionisation_energy_eV": 7.1, "bare_electron_affinity_eV": 2.61}, "film": {"formula": "C", "space_group": "Fd-3m", "lattice_lengths_A": [3.559, 3.559, 3.559], "face": "(100)", "cells_in_the_ending": 1, "outer_planes_before_relaxing": "C, C at 0.9 Å, C at 1.8 Å, C at 2.7 Å", "note": "The lattice lengths are the unstrained crystal's, and the bare levels the strained film's.", "hse06_gap_eV": 5.3, "r2scan_rvv10_gap_without_spin_orbit_coupling_eV": 4.34, "spin_orbit_coupling_included": false, "bare_ionisation_energy_eV": 6.7, "bare_electron_affinity_eV": 1.4}, "fit": "8 cells of C(100) on 1 of Gd₂Ti₂O₇(100), with [010] along [011], in 51.3 Å² and 232 atoms; the film is strained by +0.7% and +0.7% in the plane and −0.1% along its normal", "values": {"valence_offset_eV": 0.9, "conduction_offset_eV": 1.71, "work_of_separation_J_per_m2": 1.21, "shortest_distance_across_A": 1.37, "interface_dipole_eV": 0.5, "alignment": "staggered (type II), with the lower conduction edge in Gd₂Ti₂O₇ and the higher valence edge in C"}, "standard_errors": {}, "definitions": {"valence_offset_eV": "The film's valence edge less the substrate's.", "conduction_offset_eV": "The film's conduction edge less the substrate's.", "work_of_separation_J_per_m2": "The energy to part the interface into two relaxed slabs, with the film still strained.", "shortest_distance_across_A": "The shortest distance between an atom of the substrate and one of the film.", "interface_dipole_eV": "How far joining raises the film's levels against the substrate's, from where a common vacuum level puts them."}, "search": ["the learned potential PET-MAD, with D3's dispersion, relaxed 30 placings of 2 pairs of endings, and has a work of separation of 1.06 J/m² for this one", "Gd₂Ti₂O₇ ends, before relaxing and in one cell of its face, in O, GdTi at 1.3 Å, O at 2.1 Å, O₄ at 2.5 Å (the cut goes through a plane of O₅, and leaves it partly filled, with O)", "C ends, before relaxing and in one cell of its face, in C, C at 0.9 Å, C at 1.8 Å, C at 2.7 Å", "the far face of C, away from the interface, is capped with hydrogen, which the count of atoms includes", "the potential has no spin, and was given Y in place of Gd"], "other_endings": ["in the same DFT with Gd₂Ti₂O₇ ending in O₂, GdTi at 1.3 Å, O at 2.1 Å, O₃ at 2.5 Å (the cut goes through a plane of O₅, and leaves it partly filled, with O₂), which ranks 0.16 J/m² behind: valence offset +2.82 eV, conduction offset +3.63 eV, dipole +0.61 eV and work of separation 1.20 J/m², with a bare ionisation energy of 8.92 eV for Gd₂Ti₂O₇ and C–O nearest across (its joined cell's furthest atom, of C, moved 0.62 Å; less sure, for a field in a slab, next to no gap in the joined cell, states deep in a bare slab's gap and an unsettled relaxation)"], "bonding": "shortest distance across 1.37 Å (C–O, the film's atom first); contacts within 1.17 times their covalent radii and 0.7 Å of both atoms' shortest: C–O 1.9 per nm² at 1.37 Å, C–Ti 1.9 per nm² at 2.30 Å, C–Gd 1.9 per nm² at 2.95 Å", "structure": {"cell_A": [[7.165, 0.0, 0.0], [0.0, 7.165, 0.0], [0.0, 0.0, 51.2]], "symbols": "O Gd Ti O O O O O O Gd Gd Ti Ti O O O O O O O Gd Gd Ti Ti O O O O O O O Gd Gd Ti Ti O O O O O O O Gd Gd Ti Ti O O O O O O O Gd Gd Ti Ti O O O O O O O Gd Gd Ti Ti O O O O O O O Gd Gd Ti Ti O O O O O O Gd Ti O C C C C C C C C C C C C C C C C H H C C C C C C C C C C C C C C C C H H C C C C C C C C C C C C C C C C H H C C C C C C C C C C C C C C C C H H C C C C C C C C C C C C C C C C H H C C C C C C C C C C C C C C C C H H C C C C C C C C C C C C C C C C H H C C C C C C C C C C C C C C C C H H", "substrate_atoms": 88, "positions_from_the_learned_potential_A": [[5.51, 2.29, 6.88], [5.75, 0.44, 8.13], [5.38, 3.55, 8.13], [3.74, 4.0, 8.73], [3.88, 0.13, 9.03], [6.36, 5.14, 8.61], [1.28, 2.47, 9.16], [5.6, 2.27, 9.4], [0.01, 0.13, 9.76], [3.26, 2.05, 9.99], [3.55, 5.62, 10.39], [7.05, 5.51, 10.39], [0.16, 1.99, 10.44], [0.0, 3.74, 11.29], [3.57, 3.66, 11.55], [1.52, 5.79, 11.36], [5.84, 1.51, 11.77], [1.57, 1.57, 11.62], [5.59, 5.75, 11.42], [3.57, 7.15, 12.16], [1.84, 3.6, 12.88], [5.36, 3.55, 12.82], [5.39, 0.12, 12.86], [1.83, 0.04, 12.88], [0.0, 0.0, 13.65], [-0.0, 3.58, 14.11], [2.12, 1.46, 14.11], [5.04, 5.7, 14.11], [2.12, 5.7, 14.11], [5.04, 1.46, 14.11], [3.58, 3.58, 14.58], [-0.0, 5.37, 15.38], [-0.0, 1.79, 15.38], [3.58, 1.79, 15.38], [3.58, 5.37, 15.38], [3.58, -0.0, 16.18], [0.0, 0.0, 16.65], [5.04, 2.12, 16.65], [2.12, 5.04, 16.65], [5.04, 5.04, 16.65], [2.12, 2.12, 16.65], [-0.0, 3.58, 17.11], [5.37, -0.0, 17.91], [1.79, -0.0, 17.91], [1.79, 3.58, 17.91], [5.37, 3.58, 17.91], [3.58, 3.58, 18.71], [3.58, -0.0, 19.18], [5.7, 5.04, 19.18], [1.46, 2.12, 19.18], [5.7, 2.12, 19.18], [1.46, 5.04, 19.18], [0.0, 0.0, 19.65], [3.58, 1.79, 20.45], [3.58, 5.37, 20.45], [-0.0, 5.37, 20.45], [-0.0, 1.79, 20.45], [-0.0, 3.58, 21.24], [3.58, 3.58, 21.71], [1.46, 5.7, 21.71], [5.7, 1.46, 21.71], [1.46, 1.46, 21.71], [5.7, 5.7, 21.71], [3.58, 7.16, 22.18], [1.77, 3.64, 22.99], [5.41, 3.58, 22.96], [5.4, 7.12, 22.93], [1.79, 7.04, 22.98], [7.15, 7.16, 23.7], [7.16, 3.56, 24.26], [2.01, 1.46, 24.34], [5.1, 5.64, 24.19], [2.19, 5.68, 24.12], [5.11, 1.46, 24.41], [3.56, 3.49, 24.57], [6.97, 5.23, 25.75], [7.14, 1.61, 25.41], [3.48, 1.7, 25.34], [3.76, 5.22, 25.47], [3.63, 7.12, 26.07], [0.36, 7.14, 26.77], [2.03, 4.98, 26.58], [4.99, 4.77, 26.63], [2.73, 2.11, 27.1], [0.19, 3.23, 27.06], [2.24, 6.93, 27.72], [1.79, 3.54, 27.77], [2.86, 4.99, 28.84], [5.67, 4.11, 43.31], [4.66, 4.89, 42.48], [3.77, 4.0, 41.58], [4.67, 3.11, 40.7], [5.56, 4.0, 39.81], [4.67, 4.9, 38.92], [3.77, 4.0, 38.04], [4.67, 3.11, 37.15], [5.56, 4.0, 36.26], [4.67, 4.9, 35.37], [3.77, 4.0, 34.48], [4.67, 3.11, 33.59], [5.57, 4.0, 32.64], [4.67, 4.89, 31.71], [3.69, 3.94, 30.92], [4.25, 2.7, 30.26], [6.38, 4.82, 43.57], [5.39, 3.82, 44.32], [2.09, 4.11, 43.31], [1.08, 4.89, 42.48], [0.19, 4.0, 41.58], [1.09, 3.11, 40.7], [1.98, 4.0, 39.81], [1.09, 4.9, 38.92], [0.19, 4.0, 38.04], [1.09, 3.11, 37.15], [1.98, 4.0, 36.26], [1.09, 4.9, 35.37], [0.19, 4.0, 34.48], [1.07, 3.1, 33.6], [1.98, 4.0, 32.77], [1.1, 4.88, 31.93], [0.26, 4.05, 30.88], [1.41, 3.43, 30.05], [2.8, 4.82, 43.57], [1.8, 3.82, 44.32], [3.88, 2.32, 43.31], [2.87, 3.1, 42.48], [1.98, 2.21, 41.58], [2.88, 1.31, 40.7], [3.77, 2.21, 39.81], [2.88, 3.11, 38.92], [1.98, 2.21, 38.04], [2.88, 1.31, 37.15], [3.77, 2.21, 36.26], [2.88, 3.11, 35.37], [1.98, 2.21, 34.48], [2.87, 1.31, 33.6], [3.76, 2.22, 32.76], [2.85, 3.12, 31.93], [2.02, 2.29, 30.89], [3.27, 1.71, 30.22], [4.59, 3.03, 43.57], [3.59, 2.03, 44.32], [5.67, 0.52, 43.31], [4.66, 1.31, 42.48], [3.77, 0.42, 41.58], [4.67, 6.69, 40.7], [5.56, 0.42, 39.81], [4.67, 1.31, 38.92], [3.77, 0.42, 38.04], [4.67, 6.69, 37.15], [5.56, 0.42, 36.26], [4.67, 1.31, 35.37], [3.77, 0.42, 34.48], [4.66, 6.68, 33.6], [5.57, 0.42, 32.76], [4.67, 1.32, 31.94], [3.83, 0.48, 30.91], [5.07, 7.09, 30.23], [6.38, 1.24, 43.57], [5.39, 0.24, 44.32], [0.3, 2.32, 43.31], [6.46, 3.1, 42.48], [5.56, 2.21, 41.58], [6.46, 1.31, 40.7], [0.19, 2.21, 39.81], [6.46, 3.11, 38.92], [5.56, 2.21, 38.04], [6.46, 1.31, 37.15], [0.19, 2.21, 36.26], [6.46, 3.11, 35.37], [5.56, 2.21, 34.48], [6.47, 1.32, 33.6], [0.19, 2.21, 32.64], [6.46, 3.11, 31.7], [5.51, 2.15, 30.88], [6.05, 0.9, 30.24], [1.01, 3.03, 43.57], [0.01, 2.03, 44.32], [2.09, 0.52, 43.31], [1.08, 1.31, 42.48], [0.19, 0.42, 41.58], [1.09, 6.69, 40.7], [1.98, 0.42, 39.81], [1.09, 1.31, 38.92], [0.19, 0.42, 38.04], [1.09, 6.69, 37.15], [1.98, 0.42, 36.26], [1.09, 1.31, 35.37], [0.19, 0.42, 34.48], [1.1, 6.7, 33.59], [1.98, 0.43, 32.64], [1.09, 1.33, 31.7], [0.13, 0.36, 30.89], [0.71, 6.3, 30.2], [2.8, 1.24, 43.57], [1.8, 0.24, 44.32], [3.88, 5.9, 43.31], [2.87, 6.68, 42.48], [1.98, 5.79, 41.58], [2.88, 4.9, 40.7], [3.77, 5.79, 39.81], [2.88, 6.69, 38.92], [1.98, 5.79, 38.04], [2.88, 4.9, 37.15], [3.77, 5.79, 36.26], [2.88, 6.69, 35.37], [1.98, 5.79, 34.48], [2.89, 4.9, 33.59], [3.78, 5.79, 32.65], [2.88, 6.69, 31.72], [1.92, 5.71, 30.95], [2.54, 4.57, 30.11], [4.59, 6.61, 43.57], [3.59, 5.61, 44.32], [0.3, 5.9, 43.31], [6.46, 6.68, 42.48], [5.56, 5.79, 41.58], [6.46, 4.9, 40.7], [0.19, 5.79, 39.81], [6.46, 6.69, 38.92], [5.56, 5.79, 38.04], [6.46, 4.9, 37.15], [0.19, 5.79, 36.26], [6.46, 6.69, 35.37], [5.56, 5.79, 34.48], [6.46, 4.89, 33.59], [0.2, 5.79, 32.76], [6.47, 6.68, 31.94], [5.63, 5.85, 30.89], [6.88, 5.31, 30.26], [1.01, 6.61, 43.57], [0.01, 5.61, 44.32]], "relaxed_positions_A": [[5.51, 2.29, 6.88], [5.75, 0.44, 8.13], [5.38, 3.55, 8.13], [3.74, 4.0, 8.73], [3.88, 0.13, 9.03], [6.36, 5.14, 8.61], [1.28, 2.47, 9.16], [5.6, 2.27, 9.4], [0.01, 0.13, 9.76], [3.26, 2.05, 9.99], [3.55, 5.62, 10.39], [7.05, 5.51, 10.39], [0.16, 1.99, 10.44], [0.0, 3.74, 11.29], [3.57, 3.66, 11.55], [1.52, 5.79, 11.36], [5.84, 1.51, 11.77], [1.57, 1.57, 11.62], [5.59, 5.75, 11.42], [3.57, 7.15, 12.16], [1.84, 3.6, 12.88], [5.36, 3.55, 12.82], [5.39, 0.12, 12.86], [1.83, 0.04, 12.88], [0.0, 0.0, 13.65], [0.0, 3.58, 14.11], [2.12, 1.46, 14.11], [5.04, 5.7, 14.11], [2.12, 5.7, 14.11], [5.04, 1.46, 14.11], [3.58, 3.58, 14.58], [0.0, 5.37, 15.38], [0.0, 1.79, 15.38], [3.58, 1.79, 15.38], [3.58, 5.37, 15.38], [3.58, 0.0, 16.18], [0.0, 0.0, 16.65], [5.04, 2.12, 16.65], [2.12, 5.04, 16.65], [5.04, 5.04, 16.65], [2.12, 2.12, 16.65], [0.0, 3.58, 17.11], [5.37, 0.0, 17.91], [1.79, 0.0, 17.91], [1.79, 3.58, 17.91], [5.37, 3.58, 17.91], [3.58, 3.58, 18.71], [3.58, 0.0, 19.18], [5.7, 5.04, 19.18], [1.46, 2.12, 19.18], [5.7, 2.12, 19.18], [1.46, 5.04, 19.18], [0.0, 0.0, 19.65], [3.58, 1.79, 20.45], [3.58, 5.37, 20.45], [0.0, 5.37, 20.45], [0.0, 1.79, 20.45], [0.0, 3.58, 21.24], [3.58, 3.58, 21.71], [1.46, 5.7, 21.71], [5.7, 1.46, 21.71], [1.46, 1.46, 21.71], [5.7, 5.7, 21.71], [3.58, 7.16, 22.18], [1.76, 3.66, 23.0], [5.4, 3.59, 22.99], [5.4, 7.13, 22.94], [1.79, 7.05, 22.97], [7.14, 7.17, 23.72], [7.17, 3.58, 24.32], [2.02, 1.46, 24.33], [5.09, 5.67, 24.21], [2.18, 5.71, 24.14], [5.11, 1.48, 24.4], [3.56, 3.51, 24.6], [6.96, 5.28, 25.8], [7.16, 1.64, 25.47], [3.48, 1.73, 25.35], [3.74, 5.25, 25.5], [3.64, 7.15, 26.09], [0.38, 7.18, 26.87], [2.05, 5.01, 26.63], [4.95, 4.79, 26.67], [2.67, 2.13, 27.08], [0.16, 3.31, 27.13], [2.28, 6.98, 27.82], [1.78, 3.57, 27.81], [2.88, 4.95, 28.88], [5.69, 4.07, 43.36], [4.69, 4.85, 42.53], [3.79, 3.96, 41.63], [4.69, 3.07, 40.75], [5.59, 3.96, 39.86], [4.69, 4.86, 38.98], [3.79, 3.96, 38.09], [4.69, 3.07, 37.2], [5.59, 3.96, 36.31], [4.69, 4.86, 35.42], [3.79, 3.96, 34.53], [4.7, 3.08, 33.64], [5.59, 3.96, 32.68], [4.69, 4.85, 31.74], [3.72, 3.9, 30.95], [4.26, 2.65, 30.3], [6.4, 4.78, 43.62], [5.41, 3.78, 44.38], [2.11, 4.07, 43.36], [1.1, 4.85, 42.53], [0.21, 3.96, 41.63], [1.11, 3.07, 40.75], [2.0, 3.96, 39.86], [1.11, 4.86, 38.98], [0.21, 3.96, 38.09], [1.11, 3.07, 37.2], [2.0, 3.96, 36.31], [1.11, 4.86, 35.42], [0.21, 3.96, 34.53], [1.1, 3.05, 33.64], [2.0, 3.96, 32.82], [1.12, 4.84, 31.97], [0.29, 4.01, 30.91], [1.44, 3.39, 30.08], [2.82, 4.78, 43.62], [1.83, 3.78, 44.38], [3.9, 2.27, 43.36], [2.9, 3.06, 42.53], [2.0, 2.17, 41.63], [2.9, 1.27, 40.75], [3.79, 2.17, 39.86], [2.9, 3.07, 38.98], [2.0, 2.17, 38.09], [2.9, 1.27, 37.2], [3.79, 2.17, 36.31], [2.9, 3.07, 35.42], [2.0, 2.17, 34.53], [2.89, 1.27, 33.64], [3.79, 2.18, 32.81], [2.87, 3.07, 31.97], [2.05, 2.25, 30.93], [3.28, 1.67, 30.24], [4.61, 2.99, 43.62], [3.62, 1.99, 44.38], [5.69, 0.48, 43.36], [4.69, 1.27, 42.53], [3.79, 0.38, 41.63], [4.69, 6.65, 40.75], [5.59, 0.38, 39.86], [4.69, 1.27, 38.98], [3.79, 0.38, 38.09], [4.69, 6.65, 37.2], [5.59, 0.38, 36.31], [4.69, 1.27, 35.42], [3.79, 0.38, 34.53], [4.68, 6.64, 33.65], [5.59, 0.38, 32.82], [4.68, 1.27, 32.0], [3.86, 0.44, 30.95], [5.1, 7.05, 30.25], [6.4, 1.2, 43.62], [5.41, 0.2, 44.38], [0.32, 2.27, 43.36], [6.48, 3.06, 42.53], [5.58, 2.17, 41.63], [6.48, 1.27, 40.75], [0.21, 2.17, 39.86], [6.48, 3.07, 38.98], [5.59, 2.17, 38.09], [6.48, 1.27, 37.2], [0.21, 2.17, 36.31], [6.48, 3.07, 35.42], [5.59, 2.17, 34.53], [6.49, 1.28, 33.65], [0.21, 2.17, 32.68], [6.48, 3.07, 31.73], [5.52, 2.11, 30.93], [6.07, 0.86, 30.27], [1.03, 2.99, 43.62], [0.03, 1.99, 44.38], [2.11, 0.48, 43.36], [1.1, 1.27, 42.53], [0.21, 0.38, 41.63], [1.11, 6.65, 40.75], [2.0, 0.38, 39.86], [1.11, 1.27, 38.98], [0.21, 0.38, 38.09], [1.11, 6.65, 37.2], [2.0, 0.38, 36.31], [1.11, 1.27, 35.42], [0.21, 0.38, 34.53], [1.12, 6.66, 33.64], [2.0, 0.38, 32.68], [1.11, 1.28, 31.74], [0.15, 0.31, 30.94], [0.73, 6.26, 30.22], [2.82, 1.2, 43.62], [1.83, 0.2, 44.38], [3.9, 5.86, 43.36], [2.9, 6.64, 42.53], [2.0, 5.75, 41.63], [2.9, 4.86, 40.75], [3.79, 5.75, 39.86], [2.9, 6.65, 38.98], [2.0, 5.75, 38.09], [2.9, 4.86, 37.2], [3.79, 5.75, 36.31], [2.9, 6.65, 35.42], [2.0, 5.75, 34.53], [2.91, 4.86, 33.65], [3.8, 5.75, 32.69], [2.9, 6.65, 31.76], [1.94, 5.67, 30.98], [2.56, 4.54, 30.16], [4.61, 6.57, 43.62], [3.62, 5.57, 44.38], [0.32, 5.86, 43.36], [6.48, 6.64, 42.53], [5.58, 5.75, 41.63], [6.48, 4.86, 40.75], [0.21, 5.75, 39.86], [6.48, 6.65, 38.98], [5.59, 5.75, 38.09], [6.48, 4.86, 37.2], [0.21, 5.75, 36.31], [6.48, 6.65, 35.42], [5.59, 5.75, 34.53], [6.48, 4.85, 33.64], [0.22, 5.74, 32.82], [6.49, 6.65, 31.99], [5.65, 5.81, 30.93], [6.91, 5.27, 30.31], [1.03, 6.57, 43.62], [0.03, 5.57, 44.38]], "largest_force_eV_per_A": 0.123}, "notes_on_the_results": {"warnings": ["Gd₂Ti₂O₇'s bare levels, and so the dipole, are those of its partly filled plane, and may be far from a real surface's. So may the line-up, where the crystals hardly bond.", "Alone, the slab of C has states deep in its gap, as a face that isn't fully reconstructed does. Its bare levels, the dipole and the work may therefore be far from a real surface's, and so may the line-up where the crystals hardly bond.", "The joined cell has rearranged, moving an atom of O in Gd₂Ti₂O₇ by 1.5 Å, and another search could end elsewhere."]}, "run_times": ["structure search with the learned potential PET-MAD and D3 (232 atoms): 1,292 s on 16 vCPUs (AMD EPYC).", "r²SCAN+rVV10 potentials and edges of a bulk crystal in our DFT code (22 atoms): 9 s on 16 vCPUs (AMD EPYC).", "HSE06 band edges of a bulk crystal in our DFT code (22 atoms): 91 s on 60 vCPUs (AMD EPYC).", "r²SCAN+rVV10 potentials and edges of a bulk crystal in our DFT code (2 atoms): 7 s on 16 vCPUs (AMD EPYC).", "HSE06 band edges of a bulk crystal in our DFT code (2 atoms): 4 s on 16 vCPUs (AMD EPYC).", "r²SCAN+rVV10 relaxation of a slab in our DFT code, 7 runs (88 to 232 atoms): 238 to 4,401 s each on 16 vCPUs (Intel Xeon).", "r²SCAN+rVV10 single point of a slab in our DFT code, 4 runs (88 to 232 atoms): 165 to 2,595 s each on 16 vCPUs (Intel Xeon).", "r²SCAN+rVV10 relaxation of a slab in our DFT code (144 atoms): 842 s on 16 vCPUs (Intel Xeon).", "r²SCAN+rVV10 single point of a slab in our DFT code (144 atoms): 136 s on 16 vCPUs (Intel Xeon)."]}